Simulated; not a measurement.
{"subject": "Diffusion of Ti in place of Si, with one Si vacancy, along the Σ11 (113)[1-10] symmetric tilt boundary of CoSi2 (fluorite)", "series": ["Vacancies, alone or with a guest, diffusing along the Σ11 (113)[1-10] symmetric tilt boundary of CoSi2 (fluorite), in which the moving element changes", "Diffusion of Ti in place of Si, with one Si vacancy, along grain boundaries of CoSi2 (fluorite), in which the boundary changes"], "method": "Plane-wave PAW r²SCAN, at a cutoff of 510 eV, with no spin–orbit coupling, zero-point energy, tunnelling or entropy. The periodic cell has 180 sites and one defect, 8.4 Å from its images. Its size is fixed, as are the atoms at its second boundary, 12.1 Å away. The perfect crystal's cell has 96 sites, and meshes that are about as dense. A learned potential proposed the defect's forms and the hops between them, some of several atoms at once, within about 4.5 Å of the boundary. An optimiser of ours then relaxed on r²SCAN's forces the forms that might be lowest, and the forms and saddles of the lowest routes, aiming at 0.03 eV/Å, on 4 k-points and with a Gaussian smearing of 0.25 eV. Those runs had no spin. It passed by those of the host's hops that the potential, corrected by the case's DFT results, put about 0.3 eV or more under their route's top. Hops in which atoms pass from site to site in a ring round the cell, or that take an antisite about half its width from the rest of the defect, were left out. Each relaxed hop was traced from end to end, in steps that move no atom by more than about 1 Å, so a short one may have no points but its ends and its top. No frequencies were calculated. Each energy is a single point on 25 k-points, with a search for lower electronic states, extrapolated from a smearing of 0.15 eV. There the program solves a few k-points and interpolates to the rest, and the search's trials take a coarser mesh. The other methods are such single points on r²SCAN's deciding structures, on 25 k-points, scaled to their own volume of CoSi2: PBEsol (390 eV, lengths × 0.9993) and RPBE (390 eV, lengths × 1.0144). Lengths, charges and moments are r²SCAN's. A route is a chain of hops that carries Ti on without end, at least partly along the named direction, and its migration barrier is its highest point over that defect's lowest form. A guest and its vacancy or extra atom travel together, within about half the cell's width, so routes on which they part are left out. Of the host's atoms only Si was sent from site to site, so forms and routes with antisites weren't sought, though any that turned up count. They could raise or lower the barrier. Each migration barrier counts from the lowest state in its own cell, so where the boundary binds the mover it can have a higher one than the crystal and still carry more.", "known_errors": "In random cases without a gap, a second search, twice as hard and on another potential, changed the easiest direction's value by 0.03 eV on average (2% of the mean value), and by over 0.1 eV in 4 of 32, and the other direction's by 0.02 eV on average (1% of the mean value), and by over 0.1 eV in 3 of 32. In tests, mostly of metals' grain boundaries, a new search in a cell of about twice the area changed the easiest direction's value by 0.15 eV on average (8% of the mean value), and by over 0.1 eV in 7 of 12, and the other direction's by 0.13 eV on average (6% of the mean value), and by over 0.1 eV in 3 of 11. One ordered boundary or interface at 0 K isn't a real one, which is more disordered and has many routes. ", "lab_check": "Too few measurements could be compared to pass or fail our migration barriers in conducting compounds. The mean error of r²SCAN was 1.56 eV for 3 loosely measured activation energies of guests in films of TiN (205% of their size, with all of ours too high). Such measurements disagree widely, and a film may have open gaps between its grains.", "clean_boundary": {"method": "r²SCAN", "crystal": "fluorite", "sigma": 11, "disorientation_deg": 50.48, "energy_J_m2": 1.024, "excess_volume_A": 0.06, "roomiest_hole_radius_A": 2.29, "roomiest_hole_radius_in_the_bulk_A": 2.3, "repeat_in_coincidence_cells": 2, "found_by": "A search of 2,272 trials on interatomic potentials, ranked by the learned PET-MAD, varied the grains' slide, the boundary's number of atoms and its repeat, at the crystal's composition. r²SCAN relaxed the lowest candidates, and this is the lowest of those that ended soundly, or the simplest that ties with it."}, "doubts": ["At the boundary a lone Si vacancy's lowest form has antisites in r²SCAN. Those weren't sought systematically beside the guest, so the pair may be only metastable, and its values don't compare with that vacancy's."], "in_the_perfect_crystal": [{"defect": "Ti in place of Si, with one Si vacancy", "searched": {"PET-MAD": {"starts": 109, "forms": 17, "paths": 131}, "r²SCAN": {"forms": 4, "paths": 2, "further_tops_looked_at": 3}}, "forms": [{"form": "A", "Ti": {"neighbours_A": {"Co": [2.37, 2.37, 2.37, 2.38], "Si": [2.65, 2.66, 2.66, 2.72, 2.72, 2.72]}, "next_atom_beyond_those_A": 3.67, "Voronoi_volume_A3": 14.3, "from_the_nearest_Si_site_A": 0.11, "Bader_charge_e": 1.43}, "emptiest_Si_site_before_it_was_emptied": {"neighbours_A": {"Co": [2.3, 2.3, 2.3, 2.3], "Si": [2.66, 2.66, 2.66, 2.66, 2.66, 2.66]}, "next_atom_beyond_those_A": 3.76, "Voronoi_volume_A3": 13.5}, "nearest_atom_to_that_site_now_A": 2.12, "Ti_to_that_A": 4.49, "over_the_lowest_form_eV": {"r²SCAN": 0.0}}, {"form": "B", "Ti": {"neighbours_A": {"Co": [2.33, 2.34, 2.37, 2.38], "Si": [2.67, 2.67, 2.68, 2.69, 2.71, 2.71]}, "next_atom_beyond_those_A": 3.69, "Voronoi_volume_A3": 14.1, "from_the_nearest_Si_site_A": 0.06, "Bader_charge_e": 1.42}, "emptiest_Si_site_before_it_was_emptied": {"neighbours_A": {"Co": [2.3, 2.3, 2.3, 2.3], "Si": [2.66, 2.66, 2.66, 2.66, 2.66, 2.66]}, "next_atom_beyond_those_A": 3.76, "Voronoi_volume_A3": 13.5}, "nearest_atom_to_that_site_now_A": 2.15, "Ti_to_that_A": 3.71, "over_the_lowest_form_eV": {"r²SCAN": 0.31}}, {"form": "C", "Ti": {"neighbours_A": {"Co": [2.31, 2.31, 2.4, 2.4], "Si": [2.7, 2.7, 2.7, 2.7, 2.8]}, "next_atom_beyond_those_A": 3.65, "Voronoi_volume_A3": 15.3, "from_the_nearest_Si_site_A": 0.19, "Bader_charge_e": 1.4}, "emptiest_Si_site_before_it_was_emptied": {"neighbours_A": {"Co": [2.3, 2.3, 2.3, 2.3], "Si": [2.66, 2.66, 2.66, 2.66, 2.66, 2.66]}, "next_atom_beyond_those_A": 3.76, "Voronoi_volume_A3": 13.5}, "nearest_atom_to_that_site_now_A": 2.11, "Ti_to_that_A": 2.47, "over_the_lowest_form_eV": {"r²SCAN": 0.44}}, {"form": "D", "Ti": {"neighbours_A": {"Co": [2.44, 2.44, 2.62, 2.62, 2.83, 2.83], "Si": [2.49, 2.49, 2.49, 2.49, 2.66, 2.66]}, "next_atom_beyond_those_A": 4.08, "Voronoi_volume_A3": 13.1, "from_the_nearest_Si_site_A": 2.03, "Bader_charge_e": 1.3}, "emptiest_Si_site_before_it_was_emptied": {"neighbours_A": {"Co": [2.3, 2.3, 2.3, 2.3], "Si": [2.66, 2.66, 2.66, 2.66, 2.66, 2.66]}, "next_atom_beyond_those_A": 3.76, "Voronoi_volume_A3": 13.5}, "nearest_atom_to_that_site_now_A": 2.03, "Ti_to_that_A": 2.03, "over_the_lowest_form_eV": {"r²SCAN": 0.69}}], "main_hops": [{"hop": 1, "between_forms": ["C", "D"], "atoms_that_move_A": [["Ti", 1.91]], "Ti_at_the_top": {"neighbours_A": {"Co": [2.19, 2.2]}, "next_atom_beyond_those_A": 2.67, "Voronoi_volume_A3": 16.5, "Bader_charge_e": 1.38}, "top_over_its_two_ends_eV": {"r²SCAN": [0.93, 0.68]}, "top_over_the_lowest_form_eV": {"r²SCAN": 1.37}}, {"hop": 2, "between_forms": ["B", "C"], "atoms_that_move_A": [["Si", 2.75]], "Si_at_the_top": {"neighbours_A": {"Co": [2.1, 2.1]}, "next_atom_beyond_those_A": 2.74, "Voronoi_volume_A3": 15.8, "Bader_charge_e": 0.79}, "top_over_its_two_ends_eV": {"r²SCAN": [1.82, 1.7]}, "top_over_the_lowest_form_eV": {"r²SCAN": 2.13}}], "lowest_route_in_any_direction": {"hops_in_a_repeat": 12, "repeat_A": 5.32, "highest_hop": 2, "migration_barrier_eV": {"r²SCAN": 2.13, "PBEsol": 1.96, "RPBE": 1.87}}}], "at_the_boundary": [{"defect": "Ti in place of Si, with one Si vacancy", "searched": {"PET-MAD": {"starts": 292, "forms": 304, "paths": 593}, "r²SCAN": {"forms": 60, "paths": 48, "further_tops_looked_at": 25}}, "forms": [{"form": "A", "Ti": {"height_A": 0.17, "neighbours_A": {"Co": [2.44, 2.63, 2.64, 2.79, 2.93, 2.93], "Si": [2.56, 2.58, 2.77, 2.77, 2.82, 2.87, 3.17]}, "next_atom_beyond_those_A": 3.68, "Voronoi_volume_A3": 15.0, "from_the_nearest_Si_site_A": 0.98}, "emptiest_Si_site_before_it_was_emptied": {"height_A": 1.13, "neighbours_A": {"Co": [2.2, 2.22, 2.46, 2.47], "Si": [2.27, 2.46, 2.52, 2.63, 2.68, 2.71]}, "next_atom_beyond_those_A": 3.42, "Voronoi_volume_A3": 12.1}, "nearest_atom_to_that_site_now_A": 1.3, "Ti_to_that_A": 1.3, "over_the_lowest_form_eV": {"r²SCAN": 0.0}}, {"form": "B", "Ti": {"height_A": 0.04, "neighbours_A": {"Co": [2.39, 2.7, 2.73, 2.84, 2.87], "Si": [2.63, 2.66, 2.8, 2.84, 2.84, 2.85]}, "next_atom_beyond_those_A": 3.29, "Voronoi_volume_A3": 16.2, "from_the_nearest_Si_site_A": 1.07}, "emptiest_Si_site_before_it_was_emptied": {"height_A": 1.13, "neighbours_A": {"Co": [2.21, 2.22, 2.53], "Si": [2.24, 2.51, 2.53, 2.62, 2.77, 2.78]}, "next_atom_beyond_those_A": 3.57, "Voronoi_volume_A3": 13.5}, "nearest_atom_to_that_site_now_A": 1.17, "Ti_to_that_A": 1.17, "over_the_lowest_form_eV": {"r²SCAN": 0.52}}, {"form": "C", "Ti": {"height_A": 2.45, "neighbours_A": {"Si": [2.45, 2.46, 2.5, 2.51, 2.55, 2.61, 2.64], "Co": [2.46, 2.51, 2.69, 2.77, 2.8, 2.89]}, "next_atom_beyond_those_A": 3.33, "Voronoi_volume_A3": 12.3, "from_the_nearest_Si_site_A": 1.63}, "emptiest_Si_site_before_it_was_emptied": {"height_A": 1.13, "neighbours_A": {"Co": [2.2, 2.22, 2.46, 2.47], "Si": [2.27, 2.46, 2.52, 2.63, 2.68, 2.71]}, "next_atom_beyond_those_A": 3.42, "Voronoi_volume_A3": 12.1}, "nearest_atom_to_that_site_now_A": 1.76, "Ti_to_that_A": 5.25, "over_the_lowest_form_eV": {"r²SCAN": 1.34}}, {"form": "D", "Ti": {"height_A": 0.03, "neighbours_A": {"Co": [2.47, 2.75, 2.78], "Si": [2.56, 2.58, 2.67, 2.73, 2.79, 2.88, 3.03]}, "next_atom_beyond_those_A": 3.16, "Voronoi_volume_A3": 15.7, "from_the_nearest_Si_site_A": 1.43}, "emptiest_Si_site_before_it_was_emptied": {"height_A": 0.04, "neighbours_A": {"Co": [2.27, 2.31, 2.35, 2.37], "Si": [2.57, 2.68, 2.72, 2.77, 2.8, 2.85]}, "next_atom_beyond_those_A": 3.5, "Voronoi_volume_A3": 14.7}, "nearest_atom_to_that_site_now_A": 1.43, "Ti_to_that_A": 1.43, "host_atoms_well_off_their_sites": 1, "over_the_lowest_form_eV": {"r²SCAN": 1.95}}, {"form": "E", "Ti": {"height_A": 0.83, "neighbours_A": {"Si": [2.5, 2.51, 2.56, 2.56, 2.67, 2.77, 2.96, 2.99], "Co": [2.73, 2.74, 2.77, 2.9, 2.94]}, "next_atom_beyond_those_A": 3.76, "Voronoi_volume_A3": 15.1, "from_the_nearest_Si_site_A": 2.05}, "emptiest_Si_site_before_it_was_emptied": {"height_A": 1.38, "neighbours_A": {"Co": [2.3, 2.42, 2.45, 2.46], "Si": [2.54, 2.57, 2.6, 2.63, 2.86, 2.95]}, "next_atom_beyond_those_A": 3.6, "Voronoi_volume_A3": 14.2}, "nearest_atom_to_that_site_now_A": 2.05, "Ti_to_that_A": 2.05, "over_the_lowest_form_eV": {"r²SCAN": 2.18}}, {"form": "F", "Ti": {"height_A": 1.03, "neighbours_A": {"Co": [2.39, 2.46, 2.67, 2.77, 2.78, 3.01], "Si": [2.4, 2.53, 2.56, 2.61, 2.63, 2.7]}, "next_atom_beyond_those_A": 3.67, "Voronoi_volume_A3": 13.4, "from_the_nearest_Si_site_A": 1.89}, "emptiest_Si_site_before_it_was_emptied": {"height_A": 0.04, "neighbours_A": {"Co": [2.27, 2.31, 2.35, 2.37], "Si": [2.57, 2.68, 2.72, 2.77, 2.8, 2.85]}, "next_atom_beyond_those_A": 3.5, "Voronoi_volume_A3": 14.7}, "nearest_atom_to_that_site_now_A": 1.89, "Ti_to_that_A": 1.89, "over_the_lowest_form_eV": {"r²SCAN": 2.29}}, {"form": "G", "Ti": {"height_A": 0.41, "neighbours_A": {"Co": [2.44, 2.47, 2.5, 3.04, 3.08], "Si": [2.61, 2.64, 2.66, 2.74, 2.77, 2.92, 3.03, 3.19]}, "next_atom_beyond_those_A": 3.76, "Voronoi_volume_A3": 15.3, "from_the_nearest_Si_site_A": 0.7}, "emptiest_Si_site_before_it_was_emptied": {"height_A": 1.13, "neighbours_A": {"Co": [2.2, 2.22, 2.46, 2.47], "Si": [2.27, 2.46, 2.52, 2.63, 2.68, 2.71]}, "next_atom_beyond_those_A": 3.42, "Voronoi_volume_A3": 12.1}, "nearest_atom_to_that_site_now_A": 2.0, "Ti_to_that_A": 4.0, "host_atoms_well_off_their_sites": 1, "over_the_lowest_form_eV": {"r²SCAN": 2.48}}, {"form": "H", "Ti": {"height_A": 0.49, "neighbours_A": {"Si": [2.44, 2.47, 2.5, 2.58, 2.61, 2.77, 2.93], "Co": [2.84, 2.87, 2.88, 2.88]}, "next_atom_beyond_those_A": 3.19, "Voronoi_volume_A3": 15.1, "from_the_nearest_Si_site_A": 2.08}, "emptiest_Si_site_before_it_was_emptied": {"height_A": 2.29, "neighbours_A": {"Co": [2.28, 2.3, 2.32, 2.58], "Si": [2.57, 2.63, 2.63, 2.71, 2.71, 2.71]}, "next_atom_beyond_those_A": 3.45, "Voronoi_volume_A3": 13.8}, "nearest_atom_to_that_site_now_A": 2.19, "Ti_to_that_A": 2.69, "over_the_lowest_form_eV": {"r²SCAN": 2.62}}, {"form": "I", "Ti": {"height_A": 0.69, "neighbours_A": {"Co": [2.35, 2.36, 2.57], "Si": [2.4, 2.64, 2.65, 2.7, 2.72, 2.77]}, "next_atom_beyond_those_A": 3.29, "Voronoi_volume_A3": 15.0, "from_the_nearest_Si_site_A": 0.49, "moment_muB": 0.38}, "emptiest_Si_site_before_it_was_emptied": {"height_A": 1.13, "neighbours_A": {"Co": [2.2, 2.22, 2.46, 2.47], "Si": [2.27, 2.46, 2.52, 2.63, 2.68, 2.71]}, "next_atom_beyond_those_A": 3.42, "Voronoi_volume_A3": 12.1}, "nearest_atom_to_that_site_now_A": 1.92, "Ti_to_that_A": 4.18, "over_the_lowest_form_eV": {"r²SCAN": 2.7}}], "main_hops": [{"hop": 1, "between_forms": ["I", "B"], "atoms_that_move_A": [["Si", 2.35], ["Si", 2.11]], "Si_at_the_top": {"height_A": 1.35, "neighbours_A": {"Co": [2.32, 2.4, 2.46, 2.55], "Si": [2.41, 2.47, 2.69, 2.72]}, "next_atom_beyond_those_A": 3.06, "Voronoi_volume_A3": 15.0, "moment_muB": 0.0}, "top": "Its higher end, as no barrier was found between the two.", "top_over_its_two_ends_eV": {"r²SCAN": [0.0, 2.18]}, "top_over_the_lowest_form_eV": {"r²SCAN": 2.7}}, {"hop": 2, "between_forms": ["one that isn't listed", "G"], "atoms_that_move_A": [["Ti", 2.28], ["Si", 1.62]], "Ti_at_the_top": {"height_A": 0.91, "neighbours_A": {"Co": [2.28, 2.29, 2.5], "Si": [2.36, 2.62, 2.64, 2.68, 2.73, 2.77]}, "next_atom_beyond_those_A": 3.51, "Voronoi_volume_A3": 14.3}, "top_over_the_lowest_form_eV": {"r²SCAN": 2.72}}, {"hop": 3, "between_forms": ["G", "B"], "atoms_that_move_A": [["Si", 2.16], ["Si", 1.81]], "Si_at_the_top": {"height_A": 1.57, "neighbours_A": {"Co": [2.21, 2.21, 2.42], "Si": [2.53, 2.53, 2.75]}, "next_atom_beyond_those_A": 2.81, "Voronoi_volume_A3": 14.4, "moment_muB": -0.0}, "top_over_its_two_ends_eV": {"r²SCAN": [0.28, 2.23]}, "top_over_the_lowest_form_eV": {"r²SCAN": 2.75}}, {"hop": 4, "between_forms": ["I", "C"], "atoms_that_move_A": [["Ti", 2.12], ["Si", 1.04]], "Ti_at_the_top": {"height_A": 0.9, "neighbours_A": {"Co": [2.27, 2.29, 2.5], "Si": [2.36, 2.62, 2.66, 2.69, 2.74, 2.76]}, "next_atom_beyond_those_A": 3.52, "Voronoi_volume_A3": 14.4}, "top_over_its_two_ends_eV": {"r²SCAN": [0.07, 1.43]}, "top_over_the_lowest_form_eV": {"r²SCAN": 2.77}}, {"hop": 5, "between_forms": ["D", "F"], "atoms_that_move_A": [["Ti", 3.06], ["Si", 0.85]], "Ti_at_the_top": {"height_A": 0.41, "neighbours_A": {"Co": [2.21, 2.48, 2.5, 2.75], "Si": [2.4, 2.51, 2.73]}, "next_atom_beyond_those_A": 2.94, "Voronoi_volume_A3": 14.8}, "top_over_its_two_ends_eV": {"r²SCAN": [1.24, 0.91]}, "top_over_the_lowest_form_eV": {"r²SCAN": 3.19}}, {"hop": 6, "between_forms": ["H", "E"], "atoms_that_move_A": [["Si", 2.69]], "Si_at_the_top": {"height_A": 1.96, "neighbours_A": {"Co": [2.15, 2.35, 2.58], "Si": [2.31, 2.67, 2.76], "Ti": [2.49]}, "next_atom_beyond_those_A": 2.99, "Voronoi_volume_A3": 14.8}, "top_over_its_two_ends_eV": {"r²SCAN": [0.87, 1.31]}, "top_over_the_lowest_form_eV": {"r²SCAN": 3.48}}], "lowest_route_along_[1-10]": {"hops_in_a_repeat": 16, "repeat_A": {"[1-10]": 7.52, "[33-2]": 0.0}, "highest_hop": 4, "migration_barrier_eV": {"r²SCAN": 2.77, "PBEsol": 2.61, "RPBE": 2.47}}, "lowest_route_along_[33-2]": {"hops_in_a_repeat": 15, "repeat_A": {"[1-10]": 1.88, "[33-2]": 6.23}, "highest_hop": 6, "migration_barrier_eV": {"r²SCAN": 3.48, "PBEsol": 3.19, "RPBE": 2.88}}}], "result": {"in the perfect crystal": {"migration_barrier_eV": {"r²SCAN": 2.13, "PBEsol": 1.96, "RPBE": 1.87}}, "along [1-10]": {"migration_barrier_eV": {"r²SCAN": 2.77, "PBEsol": 2.61, "RPBE": 2.47}}, "along [33-2]": {"migration_barrier_eV": {"r²SCAN": 3.48, "PBEsol": 3.19, "RPBE": 2.88}}, "segregation_energy_eV_negative_if_bound": {"r²SCAN": -2.96, "PBEsol": -2.89, "RPBE": -2.46}, "easiest_top_over_the_lowest_state_in_the_perfect_crystal_eV": {"r²SCAN": -0.2, "PBEsol": -0.28, "RPBE": 0.01}, "easiest_direction_less_the_perfect_crystal_eV": {"r²SCAN": 0.63, "PBEsol": 0.65, "RPBE": 0.59}, "agreement": "The methods agree on the sign. In r²SCAN, PBEsol and RPBE the migration barrier is higher along the boundary. They span 0.06 eV, or 9% of the largest.", "with_the_segregation_energy_counted": {"about": "That difference plus the segregation energy is the change in the activation energy of the flux that this defect carries, while it's dilute and in equilibrium with the perfect crystal. A strongly bound one soon fills its sites, and then gains less. Another defect may carry more.", "easiest_direction_less_the_perfect_crystal_eV": {"r²SCAN": -2.33, "PBEsol": -2.24, "RPBE": -1.87}, "agreement": "The methods agree on the sign. In r²SCAN, PBEsol and RPBE that flux has a lower activation energy along the boundary. They span 0.46 eV, or 20% of the largest."}, "log10_rates": {"about": "The common logarithm of (kT/h) exp(−E/kT), per second, with that migration barrier as E. The prefactor is assumed, and entropies and correlation are left out, so it may be off by a few powers of ten. It's for a defect that is already there.", "at_100_C": {"easiest direction": {"r²SCAN": -24.5, "PBEsol": -22.4, "RPBE": -20.5, "spread": 4.0}, "perfect crystal": {"r²SCAN": -15.9, "PBEsol": -13.6, "RPBE": -12.4, "spread": 3.5}}, "at_400_C": {"easiest direction": {"r²SCAN": -7.6, "PBEsol": -6.4, "RPBE": -5.3, "spread": 2.3}, "perfect crystal": {"r²SCAN": -2.8, "PBEsol": -1.5, "RPBE": -0.9, "spread": 1.9}}}}, "structures": {"of": "Ti in place of Si, with one Si vacancy, at the boundary, relaxed in r²SCAN", "cell_A": [[9.3966, 6.233, 0.0], [-5.638, 6.233, 0.0], [0.0, 0.0, 24.167]], "boundary_at_z_A": 12.08, "symbols": "Co Co Co Co Co Co Si Si Si Si Si Si Si Si Si Si Si Si Si Si Si Si Si Si Si Si Co Co Co Co Co Co Co Co Co Co Co Co Co Co Co Co Co Co Co Co Co Co Co Co Co Co Co Co Co Co Co Co Co Co Co Co Co Co Co Co Co Co Co Co Co Co Co Co Co Co Co Co Co Co Si Si Si Si Si Si Si Si Si Si Si Si Si Si Si Si Si Si Si Si Si Si Si Si Si Si Si Si Si Si Si Si Si Si Si Si Si Si Si Si Si Si Si Si Si Si Si Si Si Si Si Si Si Si Si Si Si Si Si Si Si Si Si Si Si Si Si Si Si Si Si Si Si Si Si Si Si Si Si Si Si Si Si Si Si Si Si Si Si Si Si Si Si Si Si Si Si Si Ti", "lowest_form_A": [[7.51, 2.23, 22.85], [1.81, 0.6, 24.09], [5.7, 0.65, 24.14], [9.39, 8.46, 22.85], [3.69, 6.83, 24.09], [7.58, 6.89, 24.14], [5.77, 3.02, 0.04], [1.75, 3.0, 0.04], [3.74, 4.72, 1.1], [7.53, 4.78, 1.14], [3.75, 0.21, 1.38], [7.53, 0.15, 1.49], [1.9, 6.19, 22.57], [3.75, 0.09, 22.69], [7.52, 4.69, 23.04], [3.75, 4.53, 23.04], [7.65, 9.26, 0.04], [3.63, 9.23, 0.04], [5.62, 10.95, 1.1], [9.41, 11.02, 1.14], [5.63, 6.44, 1.38], [9.41, 6.39, 1.49], [3.78, 12.42, 22.57], [5.63, 6.33, 22.69], [9.4, 10.92, 23.04], [5.63, 10.76, 23.04], [5.64, 4.11, 2.04], [1.87, 4.04, 2.06], [3.76, 1.2, 3.46], [7.51, 1.21, 3.49], [3.75, 4.62, 5.27], [7.52, 4.63, 5.29], [1.88, 1.73, 6.77], [5.62, 1.74, 6.79], [5.63, 5.16, 8.52], [1.87, 5.15, 8.55], [7.53, 2.31, 9.99], [3.71, 2.3, 10.08], [1.88, 4.0, 10.84], [7.55, 5.6, 12.01], [3.72, 5.64, 12.06], [3.73, 2.15, 14.02], [7.53, 2.19, 14.14], [5.64, 5.02, 15.53], [1.88, 5.02, 15.55], [5.62, 1.61, 17.31], [1.88, 1.61, 17.29], [7.52, 4.5, 18.79], [3.76, 4.47, 18.84], [3.76, 1.05, 20.58], [7.51, 1.07, 20.58], [1.85, 3.91, 22.08], [5.66, 3.96, 22.09], [7.52, 10.34, 2.04], [3.75, 10.28, 2.06], [5.64, 7.44, 3.46], [9.4, 7.44, 3.5], [5.64, 10.86, 5.28], [9.39, 10.86, 5.29], [3.76, 7.97, 6.73], [7.53, 7.98, 6.8], [7.51, 11.41, 8.56], [3.79, 11.4, 8.58], [9.44, 8.56, 10.08], [5.62, 8.46, 9.99], [3.75, 10.18, 10.78], [9.46, 11.91, 12.02], [5.57, 11.62, 12.06], [5.64, 8.31, 14.14], [9.42, 8.43, 14.03], [7.5, 11.27, 15.5], [3.78, 11.27, 15.53], [7.54, 7.85, 17.31], [3.76, 7.84, 17.34], [9.4, 10.73, 18.79], [5.64, 10.72, 18.83], [5.64, 7.29, 20.58], [9.4, 7.3, 20.58], [3.73, 10.14, 22.07], [7.54, 10.2, 22.09], [5.63, 1.8, 2.3], [1.88, 1.76, 2.3], [3.77, 3.49, 3.29], [7.51, 3.49, 3.31], [1.87, 5.18, 4.07], [5.64, 5.19, 4.08], [1.88, 0.64, 4.75], [5.63, 0.65, 4.76], [3.76, 2.31, 5.57], [7.5, 2.32, 5.57], [1.88, 4.04, 6.48], [5.63, 4.04, 6.46], [3.74, 5.72, 7.27], [7.54, 5.73, 7.3], [7.51, 1.17, 7.96], [3.74, 1.19, 8.03], [1.88, 2.81, 8.78], [5.6, 2.88, 8.77], [7.45, 4.62, 9.72], [3.82, 4.58, 9.71], [7.48, 0.04, 10.52], [5.64, 6.13, 10.61], [0.14, 0.07, 10.63], [5.63, 1.7, 10.95], [3.75, 3.33, 12.09], [7.59, 3.23, 12.12], [5.66, 1.53, 13.19], [5.65, 6.01, 13.46], [1.87, 6.09, 13.56], [3.75, 4.44, 14.36], [7.53, 4.5, 14.33], [5.6, 2.75, 15.33], [1.88, 2.71, 15.22], [7.52, 1.04, 16.12], [3.74, 1.06, 16.06], [7.53, 5.6, 16.78], [3.76, 5.58, 16.81], [5.63, 3.92, 17.62], [1.88, 3.9, 17.59], [7.51, 2.19, 18.5], [3.75, 2.18, 18.5], [5.64, 0.51, 19.31], [1.87, 0.51, 19.3], [1.87, 5.05, 20.02], [5.64, 5.05, 20.02], [7.51, 3.39, 20.75], [3.76, 3.35, 20.81], [1.95, 1.62, 21.76], [5.56, 1.65, 21.77], [7.52, 8.03, 2.3], [3.76, 8.0, 2.3], [5.65, 9.72, 3.29], [9.38, 9.72, 3.31], [3.76, 11.42, 4.07], [7.52, 11.42, 4.08], [3.76, 6.87, 4.73], [7.52, 6.89, 4.77], [5.65, 8.54, 5.57], [9.4, 8.55, 5.58], [3.76, 10.29, 6.47], [7.52, 10.29, 6.48], [5.63, 11.96, 7.29], [9.39, 11.96, 7.3], [9.42, 7.42, 8.03], [5.63, 7.4, 7.95], [3.77, 9.07, 8.69], [7.55, 9.11, 8.78], [9.3, 10.86, 9.77], [5.73, 10.79, 9.76], [7.42, 12.46, 10.67], [3.76, 7.77, 10.94], [7.53, 7.86, 10.94], [5.58, 9.33, 12.12], [9.4, 9.59, 12.09], [7.52, 7.72, 13.18], [3.75, 7.7, 13.23], [7.45, 12.33, 13.43], [3.83, 12.37, 13.52], [5.64, 10.64, 14.32], [9.38, 10.72, 14.33], [7.54, 8.98, 15.32], [3.78, 8.99, 15.37], [9.41, 7.3, 16.05], [5.64, 7.26, 16.16], [9.38, 11.83, 16.78], [5.65, 11.82, 16.79], [7.51, 10.16, 17.6], [3.77, 10.15, 17.62], [9.41, 8.42, 18.49], [5.65, 8.42, 18.51], [7.53, 6.74, 19.31], [3.75, 6.73, 19.33], [3.76, 11.28, 20.02], [7.53, 11.28, 20.02], [9.39, 9.62, 20.74], [5.64, 9.59, 20.81], [3.83, 7.86, 21.76], [7.44, 7.88, 21.77], [1.87, 1.59, 12.25]], "top_of_the_easiest_route_A": [[7.51, 2.23, 22.85], [1.81, 0.6, 24.09], [5.7, 0.65, 24.14], [9.39, 8.46, 22.85], [3.69, 6.83, 24.09], [7.58, 6.89, 24.14], [5.77, 3.02, 0.04], [1.75, 3.0, 0.04], [3.74, 4.72, 1.1], [7.53, 4.78, 1.14], [3.75, 0.21, 1.38], [7.53, 0.15, 1.49], [1.9, 6.19, 22.57], [3.75, 0.09, 22.69], [7.52, 4.69, 23.04], [3.75, 4.53, 23.04], [7.65, 9.26, 0.04], [3.63, 9.23, 0.04], [5.62, 10.95, 1.1], [9.41, 11.02, 1.14], [5.63, 6.44, 1.38], [9.41, 6.39, 1.49], [3.78, 12.42, 22.57], [5.63, 6.33, 22.69], [9.4, 10.92, 23.04], [5.63, 10.76, 23.04], [5.64, 4.11, 2.04], [1.87, 4.05, 2.06], [3.76, 1.2, 3.45], [7.52, 1.21, 3.49], [3.76, 4.62, 5.27], [7.52, 4.63, 5.28], [1.88, 1.73, 6.73], [5.64, 1.75, 6.77], [5.64, 5.18, 8.52], [1.9, 5.15, 8.54], [7.52, 2.29, 10.02], [3.75, 2.26, 10.01], [1.88, 3.92, 10.8], [7.6, 5.67, 12.04], [3.72, 5.61, 12.07], [3.68, 2.15, 14.04], [7.52, 2.22, 14.15], [5.62, 5.05, 15.54], [1.88, 5.03, 15.56], [5.62, 1.62, 17.33], [1.89, 1.61, 17.34], [7.51, 4.5, 18.8], [3.76, 4.48, 18.84], [3.76, 1.06, 20.59], [7.52, 1.07, 20.59], [1.85, 3.91, 22.08], [5.66, 3.96, 22.09], [7.52, 10.34, 2.04], [3.75, 10.28, 2.06], [5.64, 7.44, 3.46], [9.39, 7.44, 3.49], [5.64, 10.86, 5.26], [9.4, 10.86, 5.28], [3.75, 7.98, 6.75], [7.52, 7.98, 6.77], [7.5, 11.4, 8.52], [3.78, 11.4, 8.55], [9.4, 8.57, 9.96], [5.61, 8.49, 10.02], [3.75, 10.23, 10.77], [9.46, 11.84, 11.96], [5.54, 11.8, 12.09], [5.66, 8.37, 14.12], [9.45, 8.42, 14.08], [7.52, 11.27, 15.51], [3.77, 11.27, 15.57], [7.53, 7.86, 17.32], [3.76, 7.85, 17.35], [9.4, 10.74, 18.8], [5.64, 10.72, 18.84], [5.64, 7.29, 20.58], [9.4, 7.3, 20.59], [3.73, 10.14, 22.08], [7.54, 10.2, 22.09], [5.64, 1.8, 2.29], [1.88, 1.76, 2.29], [3.77, 3.49, 3.28], [7.5, 3.49, 3.3], [1.88, 5.19, 4.06], [5.64, 5.2, 4.07], [1.88, 0.64, 4.73], [5.63, 0.65, 4.75], [3.76, 2.32, 5.55], [7.51, 2.32, 5.56], [1.88, 4.04, 6.46], [5.64, 4.06, 6.45], [3.75, 5.72, 7.27], [7.54, 5.73, 7.28], [7.52, 1.17, 7.96], [3.74, 1.18, 7.96], [1.89, 2.8, 8.73], [5.63, 2.91, 8.73], [7.45, 4.63, 9.73], [3.84, 4.57, 9.72], [7.57, -0.03, 10.55], [5.65, 6.15, 10.63], [3.63, 3.28, 12.09], [7.67, 3.3, 12.14], [5.61, 1.42, 10.64], [1.84, 1.56, 12.84], [5.66, 6.04, 13.47], [1.87, 6.09, 13.56], [3.75, 4.47, 14.35], [7.52, 4.51, 14.38], [5.6, 2.76, 15.35], [1.87, 2.73, 15.35], [7.51, 1.06, 16.12], [3.74, 1.06, 16.08], [7.51, 5.6, 16.8], [3.76, 5.59, 16.83], [5.63, 3.93, 17.62], [1.88, 3.91, 17.62], [7.51, 2.19, 18.51], [3.76, 2.18, 18.53], [5.64, 0.51, 19.32], [1.87, 0.51, 19.33], [1.87, 5.05, 20.03], [5.64, 5.05, 20.04], [7.51, 3.39, 20.76], [3.76, 3.35, 20.82], [1.95, 1.62, 21.76], [5.56, 1.65, 21.78], [7.52, 8.03, 2.29], [3.76, 8.0, 2.29], [5.65, 9.72, 3.28], [9.39, 9.72, 3.3], [3.76, 11.42, 4.06], [7.52, 11.43, 4.07], [3.76, 6.88, 4.74], [7.51, 6.88, 4.75], [5.64, 8.55, 5.56], [9.4, 8.55, 5.56], [3.76, 10.29, 6.45], [7.51, 10.28, 6.46], [5.63, 11.95, 7.26], [9.41, 11.96, 7.28], [9.41, 7.41, 7.97], [5.64, 7.42, 7.96], [3.76, 9.08, 8.7], [7.51, 9.11, 8.75], [9.31, 10.86, 9.72], [5.71, 10.8, 9.72], [9.53, 6.34, 10.57], [7.38, 12.38, 10.68], [3.76, 7.79, 10.98], [7.55, 7.9, 10.94], [5.54, 9.43, 12.11], [9.46, 9.47, 12.07], [7.55, 7.76, 13.18], [3.76, 7.71, 13.24], [7.47, 12.28, 13.43], [3.78, 12.35, 13.57], [5.64, 10.69, 14.34], [9.4, 10.72, 14.33], [7.54, 8.99, 15.34], [3.8, 9.0, 15.38], [9.42, 7.3, 16.1], [5.64, 7.29, 16.14], [9.38, 11.83, 16.79], [5.66, 11.82, 16.81], [7.51, 10.16, 17.62], [3.76, 10.16, 17.64], [9.4, 8.43, 18.51], [5.65, 8.42, 18.52], [7.53, 6.75, 19.32], [3.75, 6.74, 19.33], [3.75, 11.29, 20.03], [7.53, 11.29, 20.03], [9.39, 9.62, 20.75], [5.64, 9.58, 20.82], [3.83, 7.86, 21.76], [7.44, 7.88, 21.78], [5.63, 1.65, 12.98]]}, "run_times": ["search for forms and paths on the learned potential PET-MAD, 3 runs (179 atoms): 44 to 8,826 s each on 16 vCPUs (AMD EPYC, AMD EPYC 9755).", "r²SCAN relaxations of forms, paths and saddles in the DFT code, 28 runs (179 atoms): 13 to 237 s each on one H100.", "force constants on the learned potential PET-MAD, from which DFT's optimiser starts, 20 runs (179 atoms): 59 to 862 s each on 8 vCPUs (AMD EPYC, AMD EPYC 9755, Intel Xeon).", "search for forms and paths on the learned potential PET-MAD, 20 runs (95 to 179 atoms): 2 to 1,224 s each on 8 vCPUs (AMD EPYC, AMD EPYC 9755, Intel Xeon).", "r²SCAN single point, with a search for lower electronic states, in the DFT code, 15 runs (179 to 180 atoms): 58 to 109 s each on one H100.", "PBEsol stresses of the perfect crystal, for its lattice, in the DFT code (3 atoms): 6 s on 16 vCPUs (AMD EPYC).", "PBEsol single point, with a search for lower electronic states, in the DFT code, 5 runs (179 to 180 atoms): 23 to 27 s each on one H100.", "RPBE stresses of the perfect crystal, for its lattice, in the DFT code (3 atoms): 6 s on 16 vCPUs (AMD EPYC).", "RPBE single point, with a search for lower electronic states, in the DFT code, 4 runs (179 atoms): 25 to 29 s each on one H100.", "RPBE single point, with a search for lower electronic states, in the DFT code (180 atoms): 26 s on one H200.", "r²SCAN relaxations of forms, paths and saddles in the DFT code, 6 runs (95 atoms): 132 to 786 s each on 8 vCPUs (AMD EPYC 9755).", "r²SCAN single point, with a search for lower electronic states, in the DFT code, 7 runs (95 to 96 atoms): 340 to 752 s each on 8 vCPUs (AMD EPYC, AMD EPYC 9755).", "PBEsol single point, with a search for lower electronic states, in the DFT code, 3 runs (95 to 96 atoms): 149 to 235 s each on 8 vCPUs (AMD EPYC, AMD EPYC 9755).", "RPBE single point, with a search for lower electronic states, in the DFT code, 3 runs (95 to 96 atoms): 137 to 264 s each on 8 vCPUs (AMD EPYC, AMD EPYC 9755)."]}